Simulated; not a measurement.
{"formula": "Mn3Rh4Sb", "space_group": "I4/mmm", "property": "Bader charges", "method": {"name": "r²SCAN, with Bader's analysis of the density", "program": "our DFT code", "known_error": "In our tests on over 100 crystals, our DFT code's and VASP's mean charges of an element differed by 0.01 e in the median, and by about 0.3 e at most, in perchlorates, where our DFT code's match a calculation with all the electrons."}, "notes": ["A Bader charge is not an oxidation state: in a salt it's usually smaller, and in an alloy it also counts how the atoms share the space.", "Our own script averages the atoms' charges, and gives any maximum of the density on a bond between two like atoms of a non-metal or metalloid to those atoms.", "Electrons between the atoms, as in an electride, count as an atom's unless the density has a maximum there.", "The values leave out spin–orbit coupling.", "The remaining notes are on the crystal's structure and ground state.", "r²SCAN can give a metal moments that are too large, or that the real one lacks, and can choose the wrong order.", "r²SCAN's large moments on Mn made several metals' volumes over 5% too large in our tests."], "values": {"mean_charges_e": {"Mn": 0.84, "Rh": -0.76, "Sb": 0.51}, "mean_basin_volumes_Å3": {"Mn": 10.6, "Rh": 17.4, "Sb": 16.1}}, "structure": {"cell": {"a": 4.372, "c": 12.288}, "sites": [["Mn", "2a", 0, 0, 0], ["Mn", "4e", 0, 0, 0.2478], ["Rh", "8g", 0, 0.5, 0.1258], ["Sb", "2b", 0, 0, 0.5]], "relaxed_in": "r²SCAN", "starting_structure": "a guess, made by putting other elements into another crystal's structure, and relaxing or resizing it with learned potentials"}, "ground_state": {"method": "r²SCAN", "program": "our DFT code", "energy_above_hull_meV_per_atom": 0, "magnetic_order": "ferromagnetic"}, "run_times": {"this_property": ["Our DFT code, r²SCAN single point with Bader charges (8 atoms, 800 k-points, spin-polarised): 83 s on 4 vCPUs (AMD EPYC)."]}}